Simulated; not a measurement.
{"formula": "Ni5Si3", "space_group": "C2/c", "property": "Bader charges", "method": {"name": "r²SCAN, with Bader's analysis of the density", "program": "our DFT code", "known_error": "In our tests on over 100 crystals, our DFT code's and VASP's mean charges of an element differed by 0.01 e in the median, and by about 0.3 e at most, in perchlorates, where our DFT code's match a calculation with all the electrons."}, "notes": ["Sites are numbered by element in the order of the structure's list, and are given only where an element's atoms differ by 0.05 e or more.", "A Bader charge is not an oxidation state: in a salt it's usually smaller, and in an alloy it also counts how the atoms share the space.", "Our own script averages the atoms' charges, and gives any maximum of the density on a bond between two like atoms of a non-metal or metalloid to those atoms.", "Electrons between the atoms, as in an electride, count as an atom's unless the density has a maximum there."], "caution": "The crystal's structure or ground state is in some doubt; see the notes after the results.", "structure": {"cell": {"a": 10.45, "b": 6.497, "c": 6.119, "beta": 120.62}, "sites": [["Ni", "4c", 0.25, 0.25, 0], ["Ni", "8f", 0.069, 0.2493, 0.1374], ["Ni", "8f", 0.1806, 0.4088, 0.5816], ["Si", "4e", 0, 0.5968, 0.25], ["Si", "8f", 0.1464, 0.0631, 0.5546]], "relaxed_in": "r²SCAN", "starting_structure": "a guess, made by putting other elements into another crystal's structure, and relaxing or resizing it with learned potentials"}, "values": {"mean_charges_e": {"Ni": -0.33, "Si": 0.55}, "charges_of_unlike_sites_e": {"Ni1": -0.15, "Ni2": -0.3, "Ni3": -0.44, "Si1": 0.48, "Si2": 0.58}, "mean_basin_volumes_Å3": {"Ni": 11.0, "Si": 11.4}}, "ground_state": {"method": "r²SCAN", "program": "our DFT code", "energy_above_hull_meV_per_atom": 27, "magnetic_order": "none"}, "notes_on_the_results": {"notes": ["The remaining notes are on the crystal's structure and ground state.", "Learned potentials relaxed some other structures of this formula and put them higher, and DFT didn't calculate them, so one may still be lower."]}, "run_times": {"this_property": ["Our DFT code, r²SCAN single point with Bader charges (16 atoms, 8×8×8 k-mesh): 34 s on 16 vCPUs (AMD EPYC)."]}}